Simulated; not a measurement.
{"film": "amorphous Ga–Zn oxide (Ga:Zn = 5:1)", "defect": "one added O", "series": "Added O atoms in amorphous Ga–Zn oxide (Ga:Zn = 5:1), from site to site", "method": "Plane-wave PAW DFT in our DFT code, at the one k-point (¼, ¼, ¼) and at the film's own fixed lattice. r²SCAN found the structures, with the middle of a smooth cutoff at 330 eV in the searches and then at 540 eV. HSE06, DD-PBE0 and HISS are single points at those structures, at 510 eV. DD-PBE0 has 1/ε∞ = 0.309 of exact exchange, by the film's calculated ε∞, and HISS is a double range-separated hybrid. An even number of electrons was relaxed without spin, and then tested for a lower magnetic state in r²SCAN, but in the hybrids only at a peroxide's saddles with a narrow gap. \"HSE06, relaxed\" is no single point, but has each structure converged again in HSE06. At each charge DFT relaxed starting structures about the site. Where a first round of those gave a form of the wanted sort, with an even number of electrons, a learned potential proposed more. The lowest form of that sort was taken, which needn't be the lowest in the cell. Where hops were searched, it then settled, step by step, into any lower minimum that it reaches with its charge kept, either over less than 0.2 eV or, if that minimum is no hop away, by a way no higher than its lowest hop. The film wasn't annealed about it. At −2 the added O is an oxide ion like the rest, and is taken to be the one that is left over when all O are matched to the perfect film's sites by the least movement. At 0 two O are bonded, as a peroxide. The first starts lay within about 3.5 Å of the chosen O, and were followed wherever they relaxed to. The charge −1, which has one hole within 4.2 Å of the added O, was searched from their forms. A single hole counts as trapped if two atoms have at least 0.45 of its spin in r²SCAN, by Hirshfeld's moments. r²SCAN tends to spread a hole, and to distort the film too little about it. It may find none where a hybrid would, and the hybrids' single points may bind one too weakly. That, or a missed form, would make the correlation energy U too low. So a hole was also relaxed in HSE06 directly, with the metals pushed back from one O near the defect, and the spin set there. It began from r²SCAN's lowest minimum, or from the form with no hole, and r²SCAN's starts may include its result. In \"HSE06, relaxed\", levels and comparisons between sites take the lower of the two forms, unless that hole went over 4.2 Å away. Where it's over 0.1 eV the lower, those comparisons leave out the other methods' values that involve this charge, as a film's means always do. They leave out those values in every method where HSE06's hole didn't stay at the defect, and r²SCAN's lies over 0.2 eV above one that spread or went elsewhere. A hop moves the defect by over 1.5 Å, or changes which anions are bonded to each other. It keeps its charge all the way, and in r²SCAN has a barrier back of at least 0.15 eV. Ways on which the charge leaves for a band weren't aimed at, and don't count. An oxide ion often moves by pushing on the next, so any O within 3 Å of it may make that move. But where the spare's own place moves no more than 1.5 Å, it's called a rearrangement, and isn't ranked among the ion's hops. A peroxide's paths were searched without spin, so a lower one on which its two holes part would be missed. A hop's barrier is r²SCAN's highest saddle over the start, with no zero-point energy or correction for images. Where it has several, those within 0.1 eV of that one were tested too, and some lower ones, as where its prefactor is large. So was every saddle at which a peroxide's bond is over 1.6 Å long, or shared with a third O, as the hybrids raise those. Its rate adds the waiting time over any of them that lengthens the wait by a quarter or more in some method. An untested one may still be the slowest. A rate is along that one way, and counts no time in any minimum but the start. A hop's end may fall further. A single hop may be undone, so these aren't the activation energies of diffusion. Climbing-image nudged elastic bands (NEBs) ran towards the likeliest neighbouring minima. A saddle was sought at each hump, and any that converged was relaxed down both sides, until saddles, or NEBs with no hump, joined the two ends, or a few rounds had run. The lowest hops found are given, with each sort of end in turn. Rates are from harmonic transition-state theory with quantum modes and no thermal expansion, times Skodje and Truhlar's tunnelling factor for a parabolic barrier. A prefactor is one saddle's rate divided by exp(−barrier/kT), so it includes the zero-point energy, which the barrier leaves out. Every method's rate has r²SCAN's prefactor, in which any other mode within 15 cm⁻¹ of zero counts as 15. The modes are the whole cell's, at the lower cutoff. Structures and charges are r²SCAN's. A way that was still unjoined after a few rounds of NEBs was dropped, unless those put it under every joined hop, in which case more were run. In, Ga and Zn count as bonded to O, F or N within 2.65, 2.35 and 2.5 Å, and to Cl within 0.35 more. Two anions are bonded within 2.1 Å, or 2.3 with Cl. A metal's count of O leaves out an added O₂. Its bond to O is broken or made if it passes that length by 0.15 Å on both sides.", "film's_making": "The film is modelled by 8 cubic, periodic and stoichiometric cells of 174 atoms, with no surface and no hydrogen of their own. A learned potential cooled each from a melt, at 10 K/ps from 1,900 to 700 K, at no pressure. r²SCAN relaxed the cells to zero pressure, though a cube keeps a shear stress of about 1 GPa, and aged them: it put a vacancy (neutral, and +2) or a proton at each O, or a hydride beside each metal atom, relaxed, undid that and relaxed again, and kept any form that was over 0.04 eV lower with no O–O or metal–metal bond. A wider search can still find lower ones. A sputtered or ALD film isn't made so, and its structure may differ.", "known_errors": "At 14 sites of seven such defects in two compositions, r²SCAN's search was repeated with about twice the starts and paths. Two, of F and Cl in an O's place, found lower starts and hadn't ended. Of the others' 14 lowest barriers, eight stayed within 0.05 eV, and six fell, by 3 to 23%, so a lower hop is often missed. Converged again in cells four times as large, in r²SCAN at the lower cutoff, 13 barriers moved by 0.06 eV (root mean square; 4% of their mean), and one of them by about 20%. Another, which moves 26 atoms, didn't converge there. At the same structures, 94 r²SCAN barriers, none of them O₂'s, differed in VASP by 0.05 eV (root mean square; 4% of their mean), and the oxide ion's by 9%. Against the RPA at the same structures, 131 barriers of F, Cl, N₂ and the oxide ion differed by 8% in r²SCAN, 4% in HSE06, 5% in DD-PBE0 and 14% in HISS (root mean squares, over their mean of 1.3 eV). But 31 of a peroxide were on average 5% under the RPA's in r²SCAN, and 28% over it in HSE06, 33% in DD-PBE0 and 55% in HISS. These defects' prefactors weren't tested, and nor was the harmonic approximation.", "lab_check": "We know of no measured barrier or rate that is surely this defect's, so these values are unchecked.", "cell": {"atoms": "Ga60 Zn12 O102", "side_Å": 12.8, "film's_density_g/cm³": 5.2}, "site": "cell 8, site 132, an O that was chosen at random, apart from its cell's others", "charges": [{"charge": "−2", "start": {"it_is": "an oxide ion", "its_anions": [{"atom": "O", "its_metals_(and_how_many_O_each_has)": "Ga at 1.83 Å (5 O), Ga at 1.88 Å (5 O), Zn at 1.93 Å (4 O)", "Bader_charge_e": -1.31}]}, "other_charges'_lowest_forms,_with_electrons_at_the_conduction_edge": {"0": {"away_Å": 4.8, "over_this_start,_with_that_move_but_no_barrier_eV": {"r²SCAN": 3.31, "HSE06": 3.68, "DD-PBE0": 4.73, "HISS": 4.39, "HSE06, relaxed": 3.71}}, "−1": {"away_Å": 0.1, "over_this_start,_with_that_move_but_no_barrier_eV": {"r²SCAN": 1.87, "HSE06": 2.28, "DD-PBE0": 2.82, "HISS": 2.73, "HSE06, relaxed": 2.24}}}, "search": "47 relaxations at neighbouring places, 55 NEBs and 58 saddles, some of which may be the same", "hops": [{"hop": "the spare oxide ion moves on", "the_spare's_place_moves,_whichever_O_takes_it,_by_Å": 7.9, "saddles_on_the_way": 6, "film's_change": {"furthest_move": "O by 1.67 Å", "move_over_0.5_Å": "12 O, 6 Ga and 2 Zn", "bonds_broken": "10 Ga–O and 1 Zn–O", "bonds_made": "7 Ga–O and 3 Zn–O"}, "saddle": {"its_unstable_mode_moves_most": "Ga", "moving_O's_metals": "Ga at 1.86 Å (5 O), Zn at 1.91 Å (4 O), Zn at 2.21 Å (5 O)", "atoms_within_3.5_Å_of_the_moving_O_xyz": "O 0.00 0.00 0.00; Ga -0.63 -1.45 0.97; Zn -1.32 0.01 -1.37; Zn 1.99 -0.71 -0.66; Ga -0.24 2.44 0.95; O 0.43 -1.00 2.42; Ga 1.53 0.53 2.25; O 1.88 0.83 -1.94; O -2.16 -1.71 -0.69; O 1.65 2.22 0.77; O -0.35 1.52 2.52; O -0.09 2.95 -0.87; O 0.15 -3.12 0.72; O 3.02 -0.13 1.08; O 1.36 -2.39 -1.73; O -0.85 -0.93 -3.02; O -2.30 -1.47 1.83; Ga 1.77 2.53 -1.15", "imaginary_wavenumber_cm⁻¹": 112}, "end": {"it_is": "an oxide ion", "its_anions": [{"atom": "O", "its_metals_(and_how_many_O_each_has)": "Ga at 1.81 Å (5 O), Zn at 1.86 Å (4 O), Ga at 1.91 Å (5 O)", "Bader_charge_e": -1.31}]}, "end_over_the_start_eV": {"r²SCAN": 0.78, "HSE06": 0.65, "DD-PBE0": 0.56, "HISS": 0.37, "HSE06, relaxed": 0.66}, "barrier_eV": {"r²SCAN": 0.97, "HSE06, relaxed": 0.92}, "barrier's_range_across_methods": {"eV": 0.19, "percent_of_their_mean": 22}, "zero-point_change_eV": 0.04, "other_saddles_that_slow_it": [{"over_r²SCAN's_highest_eV": {"r²SCAN": -0.14, "HSE06": -0.19, "DD-PBE0": -0.23, "HISS": -0.31}, "imaginary_wavenumber_cm⁻¹": 94, "zero-point_change_eV": 0.08, "prefactor_THz": {"100 °C": 0.031, "250 °C": 0.047, "400 °C": 0.055}}], "rates": {"100 °C": {"prefactor_THz": 0.16, "log10_of_the_rate_per_second": {"r²SCAN": -2.0, "HSE06": -1.0, "DD-PBE0": -0.4, "HISS": 0.6, "HSE06, relaxed": -1.2}, "range_in_decades": 2.6}, "250 °C": {"prefactor_THz": 0.2, "log10_of_the_rate_per_second": {"r²SCAN": 1.8, "HSE06": 2.6, "DD-PBE0": 3.0, "HISS": 3.8, "HSE06, relaxed": 2.5}, "range_in_decades": 1.9}, "400 °C": {"prefactor_THz": 0.22, "log10_of_the_rate_per_second": {"r²SCAN": 3.9, "HSE06": 4.5, "DD-PBE0": 4.9, "HISS": 5.5, "HSE06, relaxed": 4.4}, "range_in_decades": 1.6}}, "notes": ["Its rates count the other saddle given too, while the barrier and the prefactor beside them are those of r²SCAN's highest alone. A height over it is from single points at both saddles, as the search left them, with spin tested only at a narrow gap. Relaxed HSE06 takes HSE06's.", "Much of the cell rearranges on the way, so its barrier and prefactor may depend strongly on the cell's size."]}, {"hop": "the spare oxide ion moves on", "the_spare's_place_moves,_whichever_O_takes_it,_by_Å": 2.75, "saddles_on_the_way": 3, "film's_change": {"furthest_move": "O by 2.13 Å", "move_over_0.5_Å": "7 O, 2 Ga and 1 Zn", "bonds_broken": "8 Ga–O", "bonds_made": "6 Ga–O and 2 Zn–O"}, "saddle": {"its_unstable_mode_moves_most": "O", "moving_O's_metals": "Ga at 1.86 Å (5 O), Ga at 1.90 Å (5 O)", "imaginary_wavenumber_cm⁻¹": 155}, "end": {"it_is": "an oxide ion", "its_anions": [{"atom": "O", "its_metals_(and_how_many_O_each_has)": "Ga at 1.91 Å (5 O), Ga at 1.93 Å (5 O), Ga at 1.99 Å (5 O)", "Bader_charge_e": -1.33}]}, "end_over_the_start_eV": {"r²SCAN": 1.01, "HSE06": 0.94, "DD-PBE0": 0.93, "HISS": 0.96, "HSE06, relaxed": 0.94}, "barrier_eV": {"r²SCAN": 1.3, "HSE06": 1.27, "DD-PBE0": 1.3, "HISS": 1.38, "HSE06, relaxed": 1.28}, "barrier's_range_across_methods": {"eV": 0.11, "percent_of_their_mean": 8}, "zero-point_change_eV": 0.0, "rates": {"100 °C": {"prefactor_THz": 4.4, "log10_of_the_rate_per_second": {"r²SCAN": -4.9, "HSE06": -4.5, "DD-PBE0": -4.9, "HISS": -6.0, "HSE06, relaxed": -4.6}, "range_in_decades": 1.5}, "250 °C": {"prefactor_THz": 4.3, "log10_of_the_rate_per_second": {"r²SCAN": 0.2, "HSE06": 0.4, "DD-PBE0": 0.1, "HISS": -0.7, "HSE06, relaxed": 0.3}, "range_in_decades": 1.0}, "400 °C": {"prefactor_THz": 4.3, "log10_of_the_rate_per_second": {"r²SCAN": 2.9, "HSE06": 3.1, "DD-PBE0": 2.9, "HISS": 2.3, "HSE06, relaxed": 3.1}, "range_in_decades": 0.8}}}], "barriers_of_the_other_hops_that_were_found,_in_r²SCAN_at_the_lower_cutoff_eV": [1.62, 1.68, 1.77, 1.81, 1.98, 2.14, 2.3, 2.66], "notes": ["While its hops were searched, it settled 0.14 eV under the first search's lowest form, in r²SCAN, and they start from there."]}, {"charge": "0", "start": {"it_is": "a peroxide ion", "bonds": ["O–O at 1.469 Å"], "its_anions": [{"atom": "O", "its_metals_(and_how_many_O_each_has)": "Ga at 1.90 Å (5 O), Ga at 2.23 Å (5 O), Zn at 2.36 Å (5 O)", "Bader_charge_e": -0.72}, {"atom": "O", "its_metals_(and_how_many_O_each_has)": "Ga at 1.96 Å (5 O), Ga at 2.08 Å (6 O)", "Bader_charge_e": -0.69}]}, "other_charges'_lowest_forms,_with_electrons_at_the_conduction_edge": {"−1": {"away_Å": 4.9, "over_this_start,_with_that_move_but_no_barrier_eV": {"r²SCAN": -1.45, "HSE06": -1.4, "DD-PBE0": -1.91, "HISS": -1.66, "HSE06, relaxed": -1.47}}, "−2": {"away_Å": 4.8, "over_this_start,_with_that_move_but_no_barrier_eV": {"r²SCAN": -3.31, "HSE06": -3.68, "DD-PBE0": -4.73, "HISS": -4.39, "HSE06, relaxed": -3.71}}}, "search": "36 relaxations at neighbouring places, 13 NEBs and 15 saddles, some of which may be the same", "hops": [{"hop": "the O–O bond passes to another pair of O", "saddles_on_the_way": 3, "at_the_highest": "a rearrangement on the way", "film's_change": {"furthest_move": "O by 2.30 Å", "move_over_0.5_Å": "3 O", "bonds_broken": "1 Ga–O", "bonds_made": "3 Ga–O"}, "saddle": {"its_unstable_mode_moves_most": "O", "bonds": ["O–O at 1.491 Å"], "its_anions": [{"atom": "O", "its_metals_(and_how_many_O_each_has)": "Zn at 2.11 Å (5 O)", "Bader_charge_e": -0.62}, {"atom": "O", "its_metals_(and_how_many_O_each_has)": "Ga at 1.94 Å (5 O), Ga at 1.96 Å (5 O), Ga at 2.09 Å (5 O)", "Bader_charge_e": -0.86}], "moving_O's_metals": "Zn at 2.11 Å (5 O)", "atoms_within_3.5_Å_of_the_moving_O_xyz": "O 0.00 0.00 0.00; O 0.47 -1.24 -0.69; Zn 1.50 1.41 0.43; Ga -0.33 -2.27 0.75; O 0.12 1.90 1.82; Ga 0.99 0.80 -2.38; O 0.75 2.26 -1.27; Ga -1.55 2.13 1.07; Ga 2.48 -1.39 -0.13; O -2.19 -1.62 0.84; O -2.63 1.30 -0.14; O 2.58 0.10 -1.44; O 2.68 -0.20 1.23; Ga -3.20 -0.42 -0.14; O 1.53 -2.72 0.86; Ga 0.07 -2.54 -2.10; O -0.72 0.48 -3.19", "imaginary_wavenumber_cm⁻¹": 256}, "end": {"it_is": "a peroxide ion", "bonds": ["O–O at 1.496 Å"], "its_anions": [{"atom": "O", "its_metals_(and_how_many_O_each_has)": "Ga at 1.87 Å (5 O)", "Bader_charge_e": -0.69}, {"atom": "O", "its_metals_(and_how_many_O_each_has)": "Ga at 1.90 Å (5 O), Zn at 1.97 Å (4 O)", "Bader_charge_e": -0.72}]}, "end_over_the_start_eV": {"r²SCAN": 0.26, "HSE06": 0.28, "DD-PBE0": 0.29, "HISS": 0.32, "HSE06, relaxed": 0.27}, "barrier_eV": {"r²SCAN": 1.17, "HSE06, relaxed": 1.21}, "barrier's_range_across_methods": {"eV": 0.08, "percent_of_their_mean": 6}, "zero-point_change_eV": -0.04, "other_saddles_that_slow_it": [{"over_r²SCAN's_highest_eV": {"r²SCAN": -0.02, "HSE06": 0.3, "DD-PBE0": 0.4, "HISS": 0.56}, "imaginary_wavenumber_cm⁻¹": 354, "zero-point_change_eV": -0.03, "prefactor_THz": {"100 °C": 6.8, "250 °C": 5.8, "400 °C": 5.5}}], "rates": {"100 °C": {"prefactor_THz": 21.0, "log10_of_the_rate_per_second": {"r²SCAN": -2.9, "HSE06": -7.5, "DD-PBE0": -9.0, "HISS": -11.7, "HSE06, relaxed": -7.5}, "range_in_decades": 8.8}, "250 °C": {"prefactor_THz": 19.0, "log10_of_the_rate_per_second": {"r²SCAN": 1.5, "HSE06": -1.7, "DD-PBE0": -2.8, "HISS": -4.8, "HSE06, relaxed": -1.7}, "range_in_decades": 6.2}, "400 °C": {"prefactor_THz": 18.0, "log10_of_the_rate_per_second": {"r²SCAN": 4.0, "HSE06": 1.5, "DD-PBE0": 0.6, "HISS": -0.9, "HSE06, relaxed": 1.5}, "range_in_decades": 4.8}}, "notes": ["Its rates count the other saddle given too, while the barrier and the prefactor beside them are those of r²SCAN's highest alone. A height over it is from single points at both saddles, as the search left them, with spin tested only at a narrow gap. Relaxed HSE06 takes HSE06's.", "r²SCAN's highest saddle keeps the peroxide whole. "]}], "barriers_of_the_other_hops_that_were_found,_in_r²SCAN_at_the_lower_cutoff_eV": [1.27, 1.29, 1.3, 1.36, 1.38, 1.56], "notes": ["In r²SCAN, HSE06, DD-PBE0, HISS and relaxed HSE06, another charge's lowest form lies under the top of every hop that was found, so it may sooner change its charge in a film that has free electrons. Doing so in place may take more."]}], "note_on_the_runs": "A run of rough relaxations has up to four, with the time of all and the steps of the longest.", "run_times": ["rough r²SCAN relaxations of a search, in our DFT code, 22 runs (175 atoms): 344 to 1,500 s each on 4 vCPUs (AMD EPYC, AMD EPYC 9755, Intel Xeon).", "rough r²SCAN bands, with their saddles and descents, in our DFT code, 68 runs (175 atoms): 171 to 5,025 s each on 4 vCPUs (AMD EPYC, AMD EPYC 9755, Intel Xeon).", "r²SCAN saddle search and single point, in our DFT code, 3 runs (175 atoms): 374 to 451 s each on 8 vCPUs (AMD EPYC 9755, Intel Xeon).", "single points in HSE06, DD-PBE0, HISS, with the search for lower states, in our DFT code, 6 runs (175 atoms): 37 to 45 s each on one H100.", "HSE06 saddle search and single point, in our DFT code, 3 runs (175 atoms): 23 to 37 s each on one H100.", "r²SCAN relaxation and single point, in our DFT code, 3 runs (175 atoms): 200 to 368 s each on 8 vCPUs (AMD EPYC 9755).", "HSE06 relaxation and single point, in our DFT code, 3 runs (175 atoms): 21 to 23 s each on one H100.", "the whole cell's rough r²SCAN force constants, by finite differences, in our DFT code, 8 runs (175 atoms): 167 to 191 s each on one H100.", "single points in r²SCAN, HSE06, DD-PBE0, HISS, with the search for lower states, in our DFT code, 5 runs (175 atoms): 38 to 71 s each on one H100."]}